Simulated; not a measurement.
{"series": "Pairs of S on a site of O with a defect on a site of Zn in wurtzite ZnO, at the charge 0", "what_changes": "the partner", "about": "These values are gathered from the members' own records, and the series may have further members that aren't given here. A pair of members is compared in the methods that have both. The methods disagree on it if two put it in opposite orders, each by more than any stated margin, and it's otherwise too close to tell if one is within that margin. Signs are counted likewise. A percentage is null where the mean size is within the margin. Agreement between methods doesn't show that they're right.", "quantities": [{"quantity": "the relaxation volume, in Å³", "methods_and_checks": ["Plane-wave PAW DFT, from supercells' stresses, with each method on its own lattice. Against measurements, and as a share of their mean size, HSE06 missed the volumes of 12 dopants in Si, Ge, GaAs and diamond by 20% on average, the pressure shifts of 16 levels in Si, Ge, GaAs and InP by 19%, and the traceless dipoles of 6 defects in Si and diamond by 26%, with every clear sign right. Most of those levels' shifts are largely the band's own. No other host was checked, and so no oxide or nitride."], "members": [{"member": "Ag on a site of Zn", "HSE06": 17.6, "DD-r²SCAN": 17.2, "r²SCAN": 17.2}, {"member": "Cu on a site of Zn", "HSE06": 11.5, "DD-r²SCAN": 11.3, "r²SCAN": 10.9}, {"member": "a vacancy of Zn", "HSE06": 4.8, "DD-r²SCAN": 3.7, "r²SCAN": 3.0}], "agreement": {"margin": 0.7, "all methods": {"on_each_member's_sign": {"agree": 3, "disagree": 0}, "on_each_pair's_order": {"agree": 3, "disagree": 0}}, "DD-r²SCAN against HSE06": {"on_each_member's_sign": {"agree": 3, "disagree": 0}, "on_each_pair's_order": {"agree": 3, "disagree": 0}, "mean_difference": -0.567, "mean_absolute_difference_as_percent_of_the_mean_size": 5.0, "mean_absolute_difference_in_changes_between_members_as_percent_of_their_mean_size": 7.0}, "r²SCAN against HSE06": {"on_each_member's_sign": {"agree": 3, "disagree": 0}, "on_each_pair's_order": {"agree": 3, "disagree": 0}, "mean_difference": -0.933, "mean_absolute_difference_as_percent_of_the_mean_size": 8.3, "mean_absolute_difference_in_changes_between_members_as_percent_of_their_mean_size": 10.9}}}]}